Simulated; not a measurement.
{"title": "Electromigration barriers: the Ni vacancy in Ni5Al3", "crystal": {"formula": "Ni5Al3", "structure": "space group Cmmm", "space group": "Cmmm (65)", "r²SCAN conventional cell's edges in Å, and its angles": [6.577, 7.402, 3.728, 90.0, 90.0, 90.0]}, "method": "Plane-wave PAW DFT in our DFT code, in a periodic cell of 128 sites, at the perfect crystal's lattice at 0 K, with no spin–orbit coupling or zero-point energy. The learned potential PET-MAD proposed the starting structures, and gives none of the values. Structures and vibrations are r²SCAN's, without spin, with 0.25 eV of Gaussian smearing and k-points about 0.25 Å⁻¹ apart. Energies are single points on an interpolated mesh that is three times as fine, extrapolated from 0.15 eV of smearing to none, each with a search for lower electronic and magnetic states at 0.32 Å⁻¹. PBEsol and RPBE take those structures, scaled to their own volumes of the crystal. The smooth cutoff's middle is 480 eV in r²SCAN and 360 eV in the others. Each energy is corrected to zero pressure, by r²SCAN's stress and bulk modulus. The vibrations of form 2 and the saddle of hop 3 were run separately, in 24 minutes on an H100, and aren't among its listed runs.", "lab_check": "This method missed its lab check. The main method differed from the measured values of 12 energies of vacancies' formation and migration by 12% on average; 5 elements' activation energies of self-diffusion by 3% on average; 5 elements' diffusion coefficients at high temperatures by a factor of 6.9 on average (all too low); 7 tracers' activation energies in compounds by 27% on average (5 too high); and 4 tracers' diffusion coefficients in compounds by a factor of 110 on average (all too low). Those are in Al, Co, Cu, Mo, MoSi2, Ni2Si, Ni3Al, NiAl, TiAl and W, and we found no firm value for Ru, Rh or Ir. Only the compounds' tracers were outside our limits. Compounds were taken as exactly stoichiometric, though a slight excess of one element can move their energies by more than these misses.", "our_tests": "In r²SCAN, in five or six crystals of high symmetry, cells of over twice the size moved 24 single defects' formation energies by 2% on average (0.13 eV at most), and 10 vacancies' barriers by 2% (0.08 eV). One of those cells' 9 searches for an interstitial missed its lowest form, by 0.2 eV. Denser k-points moved such energies by under 1% on average, and prefactors by up to threefold. A second search, on another potential, repeated 20 of 20 defects' barriers, and VASP's single points differed on 13 by under 1% on average (0.04 eV at most). A search can still miss a lower form or route. ", "about": "As this defect travels it carries 1 Ni atom the other way. A migration barrier is the highest saddle of the lowest route found on which the defect advances without end, over the lowest form that has the same atoms, which needn't lie on that route. How much it carries depends on its number too, so the activation energy adds its formation energy, with atoms taken from or given to the bulk. That is an effective energy at 300 °C, with the chemical potentials that the bulk's single defects set at the exact composition. Rates are from classical harmonic transition-state theory, with the forms in equilibrium with each other, and are poor for barriers under about 0.15 eV. All methods use r²SCAN's vibrations of all the free atoms, in which any mode under 1.0 THz counts as that, but for a saddle's unstable one. Diffusion is that of a walk on the listed hops. A hop with no prefactor of its own takes that of r²SCAN's limiting one, and a form with no vibrations of its own takes the entropy of r²SCAN's lowest. The walk's count of parallel paths can be threefold off. The temperatures stand for a working chip, an accelerated test and the hottest step in making its wiring, at zero pressure. The current's force isn't calculated here. Lengths are in Å, volumes in Å³, charges in e and moments in μB. Bader charges are rough, and are left out where the program found their basins unstable.", "search": {"about": "The potential tried hops of near atoms of either element into an empty site, and of two in a chain where one alone fell back. The defect had to stay within about 5 Å across, with at most three further misplaced atoms or empty sites. It sought no saddle over 7 eV. r²SCAN screened the likely hops by single points, and refined the lowest routes by climbing-image elastic bands.", "on the potential": {"forms": 83, "elastic bands": 173}, "in r²SCAN": {"single points": 23, "relaxations": 3, "elastic bands": 3}}, "effective formation energy of its lowest form, eV": {"r²SCAN": 1.07, "PBEsol": 1.0, "RPBE": 0.94, "spread": "0.13 eV, or 13% of their mean size"}, "supercell": [[-6.5772, 7.4016, -7.4559], [-6.5772, -7.4016, 7.4559], [6.5772, 7.4016, 7.4559]], "perfect crystal, in r²SCAN": {"Al": {"mean Bader charge": 2.01, "mean Bader volume": 5.2}, "Ni": {"mean Bader charge": -1.2, "mean Bader volume": 15.06}}, "forms, with energies over each method's lowest": [{"form": 1, "energy, eV": {"r²SCAN": 0.0, "PBEsol": 0.0, "RPBE": 0.0}, "in r²SCAN": {"parts": [{"part": "Ni vacancy", "site's multiplicity and symmetry": "4, 2mm", "neighbours": {"Al": "2 at 2.17, 2 at 2.29, 2 at 2.53", "Ni": "2 at 2.56, 4 at 2.73, 1 at 2.89"}, "neighbours in the perfect cell": {"Al": "2 at 2.38, 2 at 2.44, 2 at 2.54", "Ni": "2 at 2.60, 4 at 2.63, 1 at 2.95"}, "neighbours' mean Bader charges": {"Al": 1.92, "Ni": -1.35}}], "structure": {"elements, in order": "Al48Ni79", "positions": [[-3.483, 0.0, 0.1086], [3.2391, 5.3109, 9.3199], [-3.3381, 2.0906, 1.8639], [-3.4831, 0.0, 3.6194], [-3.301, -2.0711, 5.6011], [-3.301, 2.0712, 5.601], [-6.5783, -3.7233, 3.7405], [-0.0274, 1.614, 13.0714], [-6.5661, -1.6566, 5.6111], [-0.0202, 3.6715, 0.0142], [-0.0251, 1.6283, 1.864], [0.0049, 5.7545, 1.864], [-0.0202, 3.6715, 3.7137], [-0.0273, 1.6139, 5.5683], [0.0112, 5.7449, 5.5727], [-0.001, 3.6782, 7.4433], [-0.0072, 1.6304, 9.3199], [-6.419, -1.5784, 1.864], [-3.2883, 0.0, 7.4535], [-3.2772, -2.0759, 9.3198], [-3.2772, 2.076, 9.3198], [3.2889, 7.4016, 3.7303], [3.2762, 5.3304, 5.5828], [-3.301, 2.0712, -1.8731], [-6.5973, 3.7301, -3.7421], [0.0112, 9.0583, 5.5727], [-6.6045, 5.7877, -1.8875], [-6.5782, 3.7234, -0.0125], [-6.4192, 1.5785, 1.864], [-6.5843, 5.7713, 1.864], [-9.826, 0.0, 0.016], [-3.2588, 5.3541, 9.3198], [-9.836, 2.0475, 1.8639], [-3.2488, 7.4016, -3.744], [-3.266, 5.3551, -1.8828], [-3.2659, 9.4481, -1.8828], [-3.2862, 7.4016, -0.0043], [-3.2986, 5.3486, 1.864], [-3.2986, 9.4547, 1.864], [-3.2862, 7.4016, 3.7323], [-3.2659, 5.3551, 5.6107], [-9.8431, 2.0465, -1.8451], [-6.5783, 3.7234, 3.7405], [-6.566, 1.6567, 5.6111], [-6.6046, 5.7876, 5.6155], [-0.0201, 11.1316, 0.0142], [0.005, 9.0487, 1.864], [-6.6023, 5.7733, -5.5919], [-6.5007, 0.0, -0.0198], [-4.9336, 1.9314, -0.0581], [1.6436, 5.4703, 7.3977], [-1.8666, 0.0, 1.864], [-6.5006, 0.0, 3.7477], [-4.9336, 1.9314, 3.786], [-4.9336, -1.9314, 3.7861], [-4.7632, 0.0, 5.6057], [-1.8758, 0.0, 5.5327], [-3.2709, 3.7238, -3.7362], [-8.1638, -1.8368, 3.7112], [-1.6533, 1.8484, 11.1912], [-8.054, -3.7094, 5.5982], [-5.105, -3.7533, 5.6304], [-3.2918, 3.7305, -0.0144], [-1.6359, 5.5553, 0.0037], [-1.7092, 1.8253, 0.0184], [-1.4985, 3.7019, 1.864], [1.4825, 3.6783, 1.8639], [-3.2918, 3.7305, 3.7423], [-1.6359, 5.5553, 3.7242], [-1.7092, 1.8252, 3.7096], [-1.4768, 3.6922, 5.5857], [1.4721, 3.6483, 5.5534], [-3.2709, 3.7238, 7.4641], [-1.5864, 5.5647, 7.4726], [-1.6532, 1.8485, 7.4486], [-1.4504, 3.7138, 9.3198], [1.4619, 3.6821, 9.3199], [0.0134, 7.4016, 0.0059], [-4.9288, 1.8715, 7.4679], [-4.9288, -1.8714, 7.4679], [-4.7593, 0.0, 9.3198], [-1.8221, 0.0, 9.3198], [0.0135, 7.4016, 3.7221], [1.6485, 9.2731, 3.716], [1.6485, 5.5301, 3.7159], [1.814, 7.4016, 5.5782], [4.7013, 7.4016, 5.6511], [-3.2918, -3.7305, 3.7424], [-1.7092, -1.8252, 3.7096], [-1.6359, 9.2478, 3.7242], [-8.054, 3.7094, -1.8702], [-5.105, 3.7533, -1.9024], [-3.2709, -3.7237, 7.4641], [-1.6532, -1.8484, 7.4486], [-8.1637, 1.8369, 0.0167], [-8.0277, 3.6879, 1.864], [-5.1152, 3.7195, 1.864], [-0.0166, 0.0, 0.0175], [-4.9266, -5.5746, 7.4749], [-4.9266, 5.5747, 7.4749], [-11.3393, 0.0, 1.8639], [-8.2873, 0.0, 1.8639], [-0.0166, 0.0, 3.7105], [1.6506, 1.827, 3.7089], [-4.9266, 5.5747, -3.7469], [-4.7582, 7.4016, -1.8823], [-1.7945, 7.4016, -1.8575], [-0.0186, 0.0, 7.4437], [1.6376, 1.8339, 7.4406], [-4.9395, 5.5677, -0.0152], [-4.7687, 7.4016, 1.864], [-1.8085, 7.4016, 1.864], [-0.0186, 0.0, 11.196], [1.6376, 1.8339, 11.1991], [-4.9396, 5.5677, 3.7432], [-4.7583, 7.4016, 5.6103], [-1.7943, 7.4016, 5.5855], [3.3063, 3.6778, 3.7197], [-1.6533, -1.8484, 11.1911], [-8.1637, 1.8369, 3.7111], [-8.054, 3.7094, 5.5982], [-5.105, 3.7533, 5.6303], [3.2854, 3.6711, 7.4414], [4.868, 5.5764, 7.4743], [-1.6359, 9.2479, 0.0037], [-1.4984, 11.1013, 1.864], [1.4825, 11.1249, 1.864]]}}}, {"form": 2, "energy, eV": {"r²SCAN": 0.15, "PBEsol": 0.17, "RPBE": 0.13}, "in r²SCAN": {"parts": [{"part": "Ni vacancy", "site's multiplicity and symmetry": "4, ..2/m"}], "its vibrations' entropy over form 1's, with thermal expansion, in k": 0.0, "its share of these defects at 300 °C": 0.05}}, {"form": 3, "energy, eV": {"r²SCAN": 0.33, "PBEsol": 0.42, "RPBE": 0.31}, "in r²SCAN": {"parts": [{"part": "Ni vacancy", "site's multiplicity and symmetry": "2, mmm"}]}}], "hops, with energies likewise": [{"hop": 1, "from form": 2, "to form": 3, "moves": ["Ni goes 2.39 Å along about ⟨110⟩, from Ni's site to Ni's site"], "saddle, eV": {"r²SCAN": 1.43, "PBEsol": 1.4, "RPBE": 1.2}, "r²SCAN Vineyard prefactor from form 1, THz": 12.0}, {"hop": 2, "from form": 1, "to form": 3, "moves": ["Ni goes 2.61 Å along about ⟨102⟩, from Ni's site to Ni's site"], "saddle, eV": {"r²SCAN": 1.94, "PBEsol": 1.92, "RPBE": 1.67}, "r²SCAN Vineyard prefactor from form 1, THz": 9.8}, {"hop": 3, "from form": 1, "to form": 2, "moves": ["Ni goes 2.82 Å along about ⟨01-2⟩, from Ni's site to Ni's site"], "saddle, eV": {"r²SCAN": 2.06, "PBEsol": 1.97, "RPBE": 1.75}, "r²SCAN Vineyard prefactor from form 1, THz": 20.0}], "directions": {"along a": {"the hops in one period of r²SCAN's route, each in some orientation and sense": [1, 1], "limiting hop": {"r²SCAN": 1, "PBEsol": 1, "RPBE": 1}, "migration barrier, eV": {"r²SCAN": 1.43, "PBEsol": 1.4, "RPBE": 1.2, "spread": "0.23 eV, or 17% of their mean size"}, "form 1 isn't on this route, whose barrier from its own lowest form is, in eV": {"r²SCAN": 1.28, "PBEsol": 1.23, "RPBE": 1.07}, "activation energy, with its formation, eV": {"r²SCAN": 2.51, "PBEsol": 2.41, "RPBE": 2.14, "spread": "0.37 eV, or 16% of their mean size"}, "r²SCAN migration volume": 2.2, "rates": {"r²SCAN unstable mode, i THz": 4.0, "r²SCAN Vineyard prefactor from form 1, in the fixed cell, THz": 12.0, "prefactor with thermal expansion, as used, THz": 33.0, "log10 of the passages over one such saddle each way, per second, over the number of defects in the lowest form": {"100 °C": {"r²SCAN": -5.8, "PBEsol": -5.4, "RPBE": -2.7, "spread": 3.1}, "300 °C": {"r²SCAN": 0.9, "PBEsol": 1.2, "RPBE": 3.0, "spread": 2.1}, "400 °C": {"r²SCAN": 2.8, "PBEsol": 3.0, "RPBE": 4.5, "spread": 1.7}}}, "log10 of the defect's own diffusion coefficient at 300 °C, in cm²/s": {"r²SCAN": -14.4, "PBEsol": -14.1, "RPBE": -12.3}, "limiting saddle, in r²SCAN": {"moving atoms": [{"element": "Ni", "off the straight line": 0.08, "neighbours": {"Al": "2 at 2.32, 1 at 2.46, 1 at 2.71", "Ni": "2 at 2.42, 1 at 2.66, 1 at 2.74"}, "Bader charge": -1.0, "Bader volume": 16.5}], "structure": {"elements, in order": "Al48Ni79", "positions": [[-3.3377, 0.0152, 0.0], [3.286, 5.3477, 9.3332], [-3.3726, 2.0324, 1.8371], [-3.2281, -0.0091, 3.7921], [-3.2494, -2.0887, 5.616], [-3.2574, 2.068, 5.6188], [-6.5909, -3.6807, 3.7489], [-0.0139, 1.6432, 13.0488], [-6.5994, -1.6535, 5.6176], [-0.0228, 3.6952, 0.0], [-0.0139, 1.6432, 1.863], [-0.0222, 5.7481, 1.8383], [-0.0137, 3.7209, 3.707], [0.0038, 1.6677, 5.5793], [0.0045, 5.834, 5.6002], [0.0128, 3.751, 7.4559], [0.0038, 1.6677, 9.3326], [-6.5727, -1.5676, 1.8558], [-3.2512, -0.021, 7.4559], [-3.2494, -2.0887, 9.2958], [-3.2574, 2.068, 9.293], [3.349, 7.3924, 3.6639], [3.286, 5.3477, 5.5787], [-3.3727, 2.0324, -1.837], [-6.5951, 3.6933, -3.7714], [-0.0043, 9.0245, 5.4631], [-6.5575, 5.7348, -1.8661], [-6.3792, 3.5002, 0.0], [-6.5816, 1.6229, 1.9928], [-6.5575, 5.7348, 1.8662], [-9.8483, 0.0174, 0.0], [-3.2826, 5.3572, 9.3077], [-9.8403, 2.0652, 1.8493], [-3.319, 7.4061, -3.7233], [-3.318, 5.3384, -1.8686], [-3.3243, 9.4773, -1.8537], [-3.3256, 7.3995, 0.0], [-3.318, 5.3384, 1.8687], [-3.3243, 9.4773, 1.8538], [-3.319, 7.4061, 3.7233], [-3.2826, 5.3572, 5.6041], [-9.8403, 2.0652, -1.8493], [-6.5952, 3.6933, 3.7714], [-6.5855, 1.6334, 5.6119], [-6.5921, 5.7765, 5.604], [-0.0047, 11.1068, 0.0], [-0.0083, 9.0349, 1.8441], [-6.592, 5.7765, -5.6039], [-5.6327, 0.8995, 0.0], [1.5931, 5.6414, 7.4559], [-4.7097, -0.0572, 2.0212], [-1.8373, 0.0161, 1.8584], [-6.5818, -0.0174, 3.7738], [-4.9048, 1.8372, 3.7869], [-4.9244, -1.8646, 3.7902], [-4.762, -0.0132, 5.6203], [-1.7661, -0.0093, 5.6201], [-3.2906, 3.7033, -3.7407], [-8.2373, -1.8435, 3.7399], [-1.654, 1.8651, 11.1853], [-8.1052, -3.7207, 5.603], [-5.0941, -3.7078, 5.6106], [-3.3809, 3.6559, 0.0], [-1.6872, 5.5332, 0.0], [-1.6763, 1.8518, 0.0], [-1.528, 3.6809, 1.853], [1.4831, 3.6937, 1.8453], [-3.2906, 3.7033, 3.7408], [-1.66, 5.5581, 3.7161], [-1.654, 1.8651, 3.7266], [-1.4614, 3.7351, 5.5911], [1.4599, 3.7406, 5.575], [-3.2722, 3.7147, 7.4559], [-1.606, 5.5977, 7.4559], [-1.6101, 1.8675, 7.4559], [-1.4614, 3.7351, 9.3207], [1.4599, 3.7406, 9.3368], [-0.0188, 7.395, 0.0], [-4.9239, 1.8436, 7.4559], [-4.9251, -1.8641, 7.4559], [-4.762, -0.0132, 9.2914], [-1.7662, -0.0093, 9.2917], [-0.0046, 7.3842, 3.6822], [1.6724, 9.2387, 3.6691], [1.6527, 5.537, 3.6658], [1.8674, 7.3443, 5.4347], [4.7399, 7.4177, 5.5975], [-3.2759, -3.6972, 3.7389], [-1.6255, -1.8582, 3.7335], [-1.6741, 9.2443, 3.6902], [-7.9906, 3.6748, -1.833], [-5.1068, 3.7181, -1.9568], [-3.2577, -3.7278, 7.4559], [-1.5754, -1.9057, 7.4559], [-8.1288, 1.8063, 0.0001], [-7.9906, 3.6748, 1.833], [-5.1067, 3.7181, 1.9569], [-0.015, 0.0122, 0.0], [-4.9465, -5.5432, 7.4559], [-4.9394, 5.5631, 7.4559], [-11.3499, 0.0186, 1.8454], [-8.4065, 0.0072, 1.903], [-0.0058, 0.0104, 3.7259], [1.6435, 1.8685, 3.7136], [-4.9431, 5.5654, -3.7716], [-4.7848, 7.4063, -1.8674], [-1.8392, 7.3978, -1.8502], [0.0147, 0.0001, 7.4559], [1.6184, 1.8702, 7.4559], [-4.9525, 5.53, 0.0], [-4.7847, 7.4063, 1.8675], [-1.8392, 7.3978, 1.8503], [-0.0058, 0.0104, 11.1859], [1.6435, 1.8685, 11.1982], [-4.9431, 5.5654, 3.7717], [-4.7727, 7.4202, 5.6105], [-1.8293, 7.4087, 5.553], [3.3012, 3.7044, 3.717], [-1.6255, -1.8582, 11.1783], [-8.2513, 1.8427, 3.7657], [-8.0763, 3.7012, 5.6125], [-5.0889, 3.7029, 5.6128], [3.2467, 3.7306, 7.4559], [4.915, 5.5618, 7.4559], [-1.673, 9.259, 0.0], [-1.4991, 11.1028, 1.8434], [1.4883, 11.1045, 1.8432]]}}}, "along b": {"the hops in one period of r²SCAN's route, each in some orientation and sense": [1, 1], "limiting hop": {"r²SCAN": 1, "PBEsol": 1, "RPBE": 1}, "energies and rates": "the same as along a", "log10 of the defect's own diffusion coefficient at 300 °C, in cm²/s": {"r²SCAN": -14.3, "PBEsol": -14.0, "RPBE": -12.2}}, "along c": {"the hops in one period of r²SCAN's route, each in some orientation and sense": [2, 2], "limiting hop": {"r²SCAN": 2, "PBEsol": 2, "RPBE": 2}, "migration barrier, eV": {"r²SCAN": 1.94, "PBEsol": 1.92, "RPBE": 1.67, "spread": "0.27 eV, or 15% of their mean size"}, "activation energy, with its formation, eV": {"r²SCAN": 3.01, "PBEsol": 2.93, "RPBE": 2.61, "spread": "0.40 eV, or 14% of their mean size"}, "r²SCAN migration volume": 3.2, "rates": {"r²SCAN unstable mode, i THz": 4.5, "r²SCAN Vineyard prefactor from form 1, in the fixed cell, THz": 9.8, "prefactor with thermal expansion, as used, THz": 45.0, "log10 of the passages over one such saddle each way, per second, over the number of defects in the lowest form": {"100 °C": {"r²SCAN": -12.6, "PBEsol": -12.3, "RPBE": -8.9, "spread": 3.7}, "300 °C": {"r²SCAN": -3.4, "PBEsol": -3.2, "RPBE": -1.1, "spread": 2.3}, "400 °C": {"r²SCAN": -0.9, "PBEsol": -0.7, "RPBE": 1.1, "spread": 2.0}}}, "log10 of the defect's own diffusion coefficient at 300 °C, in cm²/s": {"r²SCAN": -18.4, "PBEsol": -17.9, "RPBE": -15.9}, "limiting saddle, in r²SCAN": {"moving atoms": [{"element": "Ni", "off the straight line": 0.02, "neighbours": {"Al": "2 at 2.28, 1 at 2.40", "Ni": "2 at 2.34, 1 at 2.82, 1 at 2.84"}}], "structure": {"elements, in order": "Al48Ni79", "positions": [[-3.3378, 0.0, 0.0704], [3.2212, 5.3186, 9.2884], [-3.3561, 2.0829, 1.8325], [-3.4792, 0.0, 3.5909], [-3.3066, -2.0705, 5.582], [-3.3065, 2.0705, 5.582], [-6.5825, -3.7663, 3.7506], [-0.0137, 1.6151, 13.0701], [-6.551, -1.6419, 5.579], [0.0003, 3.6874, 0.011], [-0.0056, 1.643, 1.8706], [0.0148, 5.7555, 1.8715], [-0.0203, 3.6742, 3.7221], [-0.0357, 1.6078, 5.5611], [0.0054, 5.7738, 5.6138], [-0.0279, 3.6385, 7.4363], [-0.017, 1.6004, 9.3208], [-6.5817, -1.8051, 1.9198], [-3.3099, 0.0, 7.4437], [-3.3095, -2.0551, 9.3273], [-3.3095, 2.0552, 9.3272], [3.2481, 7.4016, 3.7596], [3.2773, 5.3228, 5.6076], [-3.2998, 2.0788, -1.8483], [-6.5975, 3.7273, -3.7338], [0.0054, 9.0294, 5.6138], [-6.6129, 5.7939, -1.8948], [-6.6051, 3.7631, -0.0196], [-6.5816, 1.8051, 1.9198], [-6.5943, 5.8012, 1.8649], [-9.8132, 0.0, 0.0215], [-3.2472, 5.3551, 9.3154], [-9.8245, 2.0465, 1.8595], [-3.2481, 7.4016, -3.7519], [-3.2689, 5.3558, -1.8716], [-3.2689, 9.4473, -1.8716], [-3.2632, 7.4016, -0.0119], [-3.2715, 5.365, 1.8579], [-3.2716, 9.4381, 1.8579], [-3.2842, 7.4016, 3.7238], [-3.2647, 5.3576, 5.6121], [-9.8419, 2.044, -1.8437], [-6.5825, 3.7664, 3.7506], [-6.551, 1.6419, 5.579], [-6.5909, 5.7865, 5.6143], [0.0003, 11.1157, 0.011], [0.0148, 9.0477, 1.8715], [-6.5828, 5.7586, -5.5853], [-5.5633, 0.0, 0.9691], [-4.9612, 2.0141, -0.0653], [1.6161, 5.3875, 7.3906], [-1.8049, 0.0, 1.8784], [-6.4704, 0.0001, 3.6433], [-4.9316, 1.9354, 3.7469], [-4.9317, -1.9354, 3.7469], [-4.7544, 0.0001, 5.5754], [-1.8887, 0.0, 5.5229], [-3.2808, 3.7115, -3.726], [-8.1941, -1.8564, 3.7386], [-1.6738, 1.8308, 11.1991], [-8.0465, -3.7088, 5.6072], [-5.0981, -3.7529, 5.6173], [-3.268, 3.7534, -0.0076], [-1.6086, 5.5666, -0.006], [-1.6718, 1.8455, 0.0238], [-1.4895, 3.7028, 1.8599], [1.4896, 3.6796, 1.8731], [-3.2891, 3.7343, 3.7245], [-1.6296, 5.5562, 3.7287], [-1.7186, 1.825, 3.6921], [-1.486, 3.6917, 5.5789], [1.4703, 3.6339, 5.56], [-3.2702, 3.7196, 7.4617], [-1.5606, 5.5755, 7.4662], [-1.6771, 1.8301, 7.4451], [-1.4832, 3.6551, 9.3269], [1.4708, 3.6263, 9.3153], [0.0323, 7.4016, -0.0023], [-4.9279, 1.8727, 7.4558], [-4.9278, -1.8727, 7.4558], [-4.7644, 0.0, 9.3256], [-1.8549, 0.0, 9.3295], [0.0175, 7.4016, 3.7544], [1.6371, 9.2724, 3.7477], [1.6371, 5.5307, 3.7476], [1.805, 7.4016, 5.651], [4.7264, 7.4016, 5.6272], [-3.2891, -3.7343, 3.7245], [-1.7185, -1.825, 3.6921], [-1.6296, 9.247, 3.7286], [-8.0633, 3.7099, -1.8769], [-5.1069, 3.7676, -1.8959], [-3.2702, -3.7196, 7.4617], [-1.6772, -1.8301, 7.4451], [-8.1378, 1.826, 0.0104], [-8.0604, 3.7465, 1.8711], [-5.1064, 3.7753, 1.8594], [-0.0068, 0.0, 0.0178], [-4.9264, -5.5716, 7.4773], [-4.9264, 5.5716, 7.4773], [-11.3447, 0.0, 1.8613], [-8.2576, 0.0, 1.8732], [-0.0061, 0.0, 3.7131], [1.6617, 1.8268, 3.712], [-4.9156, 5.5748, -3.7439], [-4.7545, 7.4016, -1.8789], [-1.7768, 7.4016, -1.8771], [-0.0278, 0.0, 7.4368], [1.6417, 1.8215, 7.4406], [-4.9355, 5.5801, -0.0152], [-4.7581, 7.4016, 1.853], [-1.7891, 7.4016, 1.8649], [-0.0165, 0.0, 11.1999], [1.651, 1.8207, 11.194], [-4.9262, 5.5809, 3.7381], [-4.7502, 7.4016, 5.6138], [-1.8135, 7.4015, 5.564], [3.2964, 3.6901, 3.7298], [-1.6738, -1.8308, 11.1991], [-8.1941, 1.8564, 3.7386], [-8.0465, 3.7088, 5.6071], [-5.0981, 3.7529, 5.6173], [3.3092, 3.6482, 7.4483], [4.9054, 5.5561, 7.4796], [-1.6086, 9.2366, -0.006], [-1.4895, 11.1003, 1.8599], [1.4896, 11.1235, 1.8731]]}}}}, "for reference, copper's vacancy, calculated alike": {"migration barrier, eV": {"r²SCAN": 0.81, "PBEsol": 0.82, "RPBE": 0.69}, "activation energy, with its formation, eV": {"r²SCAN": 1.96, "PBEsol": 2.07, "RPBE": 1.68}}, "run_times": ["r²SCAN relaxation of the crystal, and its stresses in each functional, in our DFT code (8 atoms): 132 s on 16 vCPUs (AMD EPYC).", "r²SCAN relaxation in our DFT code (128 atoms): 7 s on one H200.", "r²SCAN single point, with a search for lower electronic states, in our DFT code (128 atoms): 25 s on one H200.", "PBEsol single point, with a search for lower electronic states, in our DFT code (128 atoms): 14 s on one H200.", "RPBE single point, with a search for lower electronic states, in our DFT code (128 atoms): 18 s on one H200.", "r²SCAN vibrations in our DFT code, 2 runs (128 atoms): 17 to 18 s each on one H200.", "search for forms and paths on a learned potential (127 atoms): 1,479 s on 16 vCPUs (Intel Xeon).", "r²SCAN single points on proposed structures in our DFT code, 4 runs (127 atoms): 187 to 618 s each on 16 vCPUs (AMD EPYC, Intel Xeon).", "r²SCAN relaxation in our DFT code, 3 runs (127 atoms): 64 to 103 s each on 16 vCPUs (AMD EPYC).", "r²SCAN climbing-image elastic band in our DFT code, 3 runs (127 atoms): 374 to 2,261 s each on 16 vCPUs (AMD EPYC, Intel Xeon).", "r²SCAN single point, with a search for lower electronic states, in our DFT code, 6 runs (127 atoms): 448 to 1,623 s each on 16 vCPUs (AMD EPYC, Intel Xeon).", "PBEsol single point, with a search for lower electronic states, in our DFT code, 5 runs (127 atoms): 172 to 768 s each on 16 vCPUs (AMD EPYC, Intel Xeon).", "RPBE single point, with a search for lower electronic states, in our DFT code, 6 runs (127 atoms): 165 to 804 s each on 16 vCPUs (AMD EPYC, Intel Xeon).", "PBEsol single point, with a search for lower electronic states, in our DFT code (127 atoms): 24 s on one H100.", "r²SCAN vibrations, for some of the atoms, in our DFT code, 8 runs (127 atoms): 3,596 to 8,868 s each on 16 vCPUs (AMD EPYC, AMD EPYC 9755, Intel Xeon, Intel Xeon 6975P-C).", "r²SCAN vibrations, for some of the atoms, in our DFT code, 6 runs (127 atoms): 117 to 140 s each on one H100."]}